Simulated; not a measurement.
{"formula": "Cs3Eu2I2Br5", "space_group": "I4/mmm", "property": "effective masses", "method": {"name": "r²SCAN+rVV10 without spin–orbit coupling or phonons, as the bare bands' conductivity masses, averaged over each edge's carriers at 300 K", "program": "The DFT code and BoltzTraP2 26.3.1", "known_error": "We have no test on magnets or on bands as narrow as its holes', whose masses depend strongly on the functional, and whose real carriers often hop as small polarons."}, "notes": ["A carrier's mass is the harmonic mean over directions.", "The distance to the next band is the least at one k-point, among the states within 0.1 eV of the edge.", "A density-of-states mass is that of one band with both spins which would hold as many carriers.", "Spin–orbit coupling on its heavy atoms can change the masses markedly.", "Spin–orbit coupling splits a degenerate valence top, and can make the holes' density-of-states mass lighter.", "The moments are held in their order, which a real crystal may have lost at 300 K. Another order, even of nearly the same energy, can halve or double a heavy mass.", "Values are capped at 50 mₑ. A heavier mass is only rough, and the interpolation's noise can make it far too light.", "r²SCAN+rVV10 puts europium's filled 4f states too high, so the holes here may be theirs where a real crystal's aren't.", "The remaining notes are on the crystal's structure and ground state.", "r²SCAN can make the volume of a compound of divalent Eu 5% too small.", "r²SCAN puts europium's filled 4f states too high, so the real gap may be much wider than r²SCAN's.", "With spin–orbit coupling a gap in r²SCAN+rVV10 is usually too narrow, so it needn't be nearer the real one than the gap without.", "r²SCAN+rVV10 can choose the wrong magnetic order, or give one to a crystal that really has none."], "caution": "Some of these results are doubtful; see the notes after them.", "values": {"electron_mass_mₑ": 0.6, "electron_masses_by_direction_mₑ": {"in the ab plane": 0.4, "along c": "over 50"}, "electron_density_of_states_mass_mₑ": 0.65, "effective_density_of_conduction_states_at_300_K_per_cm3": 1.3e+19, "conduction_bottom_at": "Γ", "distance_to_the_next_conduction_band_of_its_spin_eV": 0.07, "distance_to_the_conduction_bottom_of_the_other_spin_eV": 0.19, "hole_mass_mₑ": 22, "hole_masses_by_direction_mₑ": {"in the ab plane": 15, "along c": "over 50"}, "hole_density_of_states_mass_mₑ": 13, "effective_density_of_valence_states_at_300_K_per_cm3": 1.2e+21, "valence_top_at": "Γ", "distance_to_the_next_valence_band_of_its_spin_eV": 0.0, "distance_to_the_valence_top_of_the_other_spin_eV": "over 3"}, "structure": {"cell": {"a": 5.844, "c": 30.574}, "sites": [["Cs", "2a", 0, 0, 0], ["Cs", "4e", 0, 0, 0.1756], ["Eu", "4e", 0, 0, 0.4032], ["I", "4e", 0, 0, 0.2994], ["Br", "2b", 0, 0, 0.5], ["Br", "8g", 0, 0.5, 0.0916]], "relaxed_in": "r²SCAN+rVV10", "starting_structure": "a guess, made by putting other elements into another crystal's structure, and relaxing or resizing it with learned potentials"}, "ground_state": {"method": "r²SCAN+rVV10", "program": "dft", "energy_above_hull_meV_per_atom": 30, "magnetic_order": "ferromagnetic", "kind_of_order_is_decided_in_this_method": false}, "notes_on_the_results": {"notes": ["Electrons, whose edge lies at Γ: 0.40 mₑ in the ab plane and over 100 along c, with a harmonic mean of 0.60. Their density-of-states mass, that of one band with both spins which would hold as many carriers as all their valleys do, is 0.65 mₑ. At the edge's own wavevector, the next band of its spin lies 0.09 eV higher. Among the states within 0.1 eV of the edge, that vertical distance falls to about 0.07 eV. The other spin's edge lies about 0.19 eV higher.", "Holes, whose edge lies at Γ: 14.6 mₑ in the ab plane and 1900 along c, with a harmonic mean of 21.8. Their density-of-states mass, that of one band with both spins which would hold as many carriers as all their valleys do, is 13.2 mₑ. Two bands of one spin meet at the edge, to within 5 meV. The other spin's edge lies about 3.30 eV lower.", "The gap of these bands, 1.18 eV, is well under HSE06's, 3.17, so their edges may be other states than the real ones, or have other shapes.", "The remaining notes are on the crystal's structure and ground state.", "The magnetic order is undecided, since the lowest states are too close to rank with confidence."]}, "run_times": {"this_property": ["r²SCAN+rVV10 single point with band energies, 6 runs (12 atoms, 100 k-points, spin-polarised): from 11 s (bands at 18 k-points) to 1.8 min (bands at 320 k-points) on 16 vCPUs, summing to 5.6 min.", "BoltzTraP2, band interpolation and Boltzmann transport (12 atoms, 20 bands, 189 irreducible k-points): 7 s on 4 vCPUs (Intel Xeon).", "Together these used 90 vCPU-minutes."]}}